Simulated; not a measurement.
{"formula": "FrVP2S7", "space_group": "C2", "property": "magnetic ordering temperature, exchange couplings and magnons", "method": {"name": "r²SCAN+rVV10 fit to collinear orders' energies, with a classical Monte Carlo", "program": "The DFT code and UppASD 6.0.2", "known_error": "On insulators in our tests, it came within a quarter of the measured ordering temperature for 8 of 17, and was mostly too high."}, "notes": ["The couplings are from the energies of collinear orders, with the relaxed crystal held. 10 runs were made, in cells of up to 22 atoms. The k-meshes have 36 to 45 points.", "The Curie–Weiss temperature is much rougher than an ordering temperature, and can have the wrong sign where couplings compete.", "A coupling's neighbours are the number of such pairs that an atom of its first site has, on average.", "With the same couplings, quantum spins S would have mean-field and Curie–Weiss temperatures (S + 1)/S times as large as these classical ones.", "The values leave out spin–orbit coupling.", "The remaining notes are on the crystal's structure and ground state.", "Nearly all the compounds of Fr from which the hull is built are copies of like elements' compounds, so a missing competing phase is likelier than usual.", "Without a U, the gap in r²SCAN+rVV10 of a compound with moments on an open d shell can be several times too narrow.", "r²SCAN+rVV10 can choose the wrong magnetic order, or give one to a crystal that really has none."], "caution": "Some of these results are doubtful; see the notes after them.", "structure": {"cell": {"a": 8.63, "b": 9.533, "c": 6.839, "beta": 97.97}, "sites": [["Fr", "2a", 0, 0, 0], ["V", "2b", 0, 0.3954, 0.5], ["P", "4c", 0.1968, 0.7532, 0.5808], ["S", "2b", 0, 0.8895, 0.5], ["S", "4c", 0.1276, 0.581, 0.7155], ["S", "4c", 0.1585, 0.3699, 0.2273], ["S", "4c", 0.1924, 0.2325, 0.6612]], "relaxed_in": "r²SCAN+rVV10", "starting_structure": "a guess, made by putting other elements into another crystal's structure, with its cell estimated from like compounds, by learned potentials and a fit to DFT's volumes"}, "values": {"neel_temperature_K": 5.0, "mean_field_temperature_K": 13, "curie_weiss_temperature_K": -15, "model_keeps_the_order": true, "magnon_bandwidth_meV": 3.6, "fastest_magnon_speed_km_per_s": 2.6, "mean_spins_with_what_they_induce_μB": {"V": 2.0}, "chief_couplings": [{"pair": "V–V", "distance_Å": 6.43, "neighbours": 4, "spins": "opposed", "J_meV": -0.91}, {"pair": "V–V", "distance_Å": 8.63, "neighbours": 2, "spins": "parallel", "J_meV": -0.15}]}, "ground_state": {"method": "r²SCAN+rVV10", "program": "dft", "energy_above_hull_meV_per_atom": 0, "magnetic_order": "antiferromagnetic"}, "notes_on_the_results": {"notes": ["They are fitted to E = −Σ J e·e over pairs of unit vectors, so a positive J favours parallel spins. There are 4 couplings, out to 8.9 Å, which take in those of longer bonds. Of the couplings, 2 are too small to tell from none, and taken as none. The fit misses the energies by 0.05 meV per spin, where those energies span 3.7 meV per spin. So large a misfit could hide weak couplings that matter, so the results are rough.", "All of one atom's couplings add up to: V +3.32 meV. In such a sum each counts as positive where it favours this order. In the model, parallel spins lie 3.6 meV per spin above this order, with the structure held.", "In the model this order is stable against every small turn, so no spiral, canting or other order lies lower.", "In one direction its order has next to no stiffness, since its layers or chains are hardly coupled or since couplings cancel, and a lone layer or chain of such spins never quite orders. So the Monte Carlo's figure is only an estimate: the temperature at which the order spreads across the finite sample that was simulated, or across one of its layers. Whether and where the real crystal orders would depend on its anisotropy and on quantum fluctuations, which are left out.", "The magnons are from linear spin-wave theory without anisotropy. The long waves' speed in the slowest direction couldn't be settled."]}, "run_times": {"this_property": ["r²SCAN+rVV10 single point, 10 runs (22 atoms, spin-polarised): from 46 s (36 k-points) to 2.1 min (45 k-points) on 16 vCPUs, summing to 14 min.", "UppASD, classical Heisenberg Monte Carlo temperature scan with the model's ground state and spin waves (2 spins and 6 couplings per cell, supercells of some thousands of spins): 19 s on 16 vCPUs (Intel Xeon).", "Together these used 3.8 vCPU-hours."]}}